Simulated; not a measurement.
{"formula": "Ac2CrO6", "space_group": "C2/c", "property": "orbital make-up of the electronic states", "method": {"name": "r²SCAN, with Löwdin's projections of the states", "program": "our DFT code", "known_error": "In our tests on 61 crystals, our DFT code and VASP agreed within 0.05 eV on a centre and 1 point on a share nine times in ten, but another choice of orbitals often changes a share by 10 to 60% of itself, and typically moves a centre by 0.1 eV, or by 0.3 for an early metal's d and 0.7 for a metal's p."}, "notes": ["Our DFT code projects the states on free atoms' orbitals, made orthogonal by Löwdin's method, and our own script averages over energy, so counts and shares are approximate.", "A shell's centre is the mean energy of the middle 80% of its filled states, over all its element's atoms, and its marks are the means around their 10% and 90% points. Its count includes its share of the bonds, so a formally empty shell has one too.", "What a shell has below the lowest energy that is counted, as in the 2s bands of N, O and F, is left out, so its count can be short.", "Energies are from the valence-band top, and states are counted down to −12 eV. A shell may have gaps between its marks, so its centre is a mean and needn't be a level. Weight in a distant band can pull a mark far out, and the centre too.", "The shares of the highest filled and the lowest empty state are means over any states that are degenerate with them. Those within 0.3 eV can differ, since a flatter band nearby can outweigh that state.", "The rest of the states lies in shells that aren't named, such as most elements' outer s, or in no orbital, as between the atoms. Most metals' empty p shells aren't projected on, so their neighbours' counts and shares take in part of that weight.", "The d shell of Ac is wide enough to take in part of the neighbours' states, so its weight in the filled states can be too high.", "The f shell of Ac is empty in the free atom, so its count is mixed in from other states, and its weight in the filled states depends much on the projection.", "The values leave out spin–orbit coupling.", "The remaining notes are on the crystal's structure and ground state.", "The gap in r²SCAN is typically 20 to 30% too narrow, by our tests."], "structure": {"cell": {"a": 15.044, "b": 4.475, "c": 8.673, "beta": 106.89}, "sites": [["Cr", "4e", 0, 0.0433, 0.25], ["Ac", "8f", 0.167, 0.4921, 0.0836], ["O", "8f", 0.0016, 0.2606, 0.4038], ["O", "8f", 0.094, 0.1619, 0.7946], ["O", "8f", 0.245, 0.0162, 0.6223]], "relaxed_in": "r²SCAN", "starting_structure": "a guess, made by putting other elements into another crystal's structure, and relaxing or resizing it with learned potentials"}, "values": {"filled_shells": {"Cr 3d": {"electrons_per_atom": 3.9, "centre_eV": -4.7, "lower_mark_eV": -5.1, "upper_mark_eV": -3.8}, "Ac 6d": {"electrons_per_atom": 1.1, "centre_eV": -1.94, "lower_mark_eV": -4.8, "upper_mark_eV": -0.5}, "Ac 5f": {"electrons_per_atom": 0.4, "centre_eV": -1.51, "lower_mark_eV": -4.8, "upper_mark_eV": -0.2}, "O 2p": {"electrons_per_atom": 4.7, "centre_eV": -2.31, "lower_mark_eV": -4.8, "upper_mark_eV": -0.5}}, "shares_within_0.3_eV_of_the_valence_band_top_percent": {"O 2p": 85, "Ac 5f": 6, "Ac 6d": 4, "Cr 3d": 1, "the rest": 5}, "shares_within_0.3_eV_of_the_conduction_band_bottom_percent": {"Cr 3d": 55, "O 2p": 36, "Ac 6d": 3, "Ac 5f": 1, "the rest": 4}, "shares_of_the_highest_filled_state_percent": {"O 2p": 87, "Ac 5f": 6, "Ac 6d": 2, "the rest": 4}, "shares_of_the_lowest_empty_state_percent": {"Cr 3d": 55, "O 2p": 33, "Ac 6d": 5, "Ac 5f": 2, "the rest": 5}}, "ground_state": {"method": "r²SCAN", "program": "our DFT code", "energy_above_hull_meV_per_atom": 0, "magnetic_order": "none"}, "run_times": {"this_property": ["Our DFT code, r²SCAN single point with density of states (18 atoms, 108 k-points, 1,183-point k-mesh for the density of states): 2.6 min on 16 vCPUs (Intel Xeon)."]}}